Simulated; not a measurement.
{"title": "He dissolved in Ru₂Al₃, between its sites and at its vacancies", "series": ["He in intermetallic compounds, at vacancies", "He in intermetallic compounds, between the sites", "Light impurities in Ru₂Al₃, at Al vacancies", "Light impurities in Ru₂Al₃, at Ru vacancies", "Light impurities in Ru₂Al₃, between the sites"], "method": "Plane-wave PAW DFT in VASP 6.6.1, in a neutral periodic cell of the ideal crystal, of fixed size, with no spin–orbit coupling. The supercells have no spin, though PBEsol tested the guest's main structures for a moment. The learned potentials PET-MAD-S 1.6 and PET-OMAD-S 1.0 proposed structures and shaped the optimiser's steps, and give none of the values. r²SCAN relaxed them with quicker settings: a coarse 2×2×2 k-mesh, a smearing of 0.2 eV, a cutoff of 400 eV, and softer PAW datasets, some with fewer semicore shells. Those also gave the guest's force constants, by central differences with the host held still. Its final energies are single points at 500 eV, with the recommended or harder datasets, on a 5×5×5 mesh in the coarse mesh's density (Harris's energy), extrapolated from a smearing of 0.1 eV to none. For those each structure was given any symmetry that it had within 0.1 Å, and stretched to those datasets' lattice, which was relaxed at 800 eV. r²SCAN+rVV10, PBEsol and RPBE gave single points at those structures on the coarse mesh, stretched to each one's own lattice (for r²SCAN+rVV10 only to first order, by the pressure), and take r²SCAN's correction for the mesh and its force constants. Each relaxed its own gases and elements.", "search": "Each potential relaxed the guest from starts all over the crystal and within 2.8 Å of each vacancy, and shook the lowest forms. Forms with a neighbour of another element in the vacancy, and the guest at that neighbour's site, were also sought. r²SCAN screened the unlike low ones by single points, and relaxed the likeliest. A lower form can be missed, and the guest meets no other defect or guest. Twenty random cases were searched again, harder and from another seed but with the same potentials. They gave no lower interstitial, and one trap that was 0.04 eV lower. ", "definitions": "A solution energy is that of putting one guest atom in the crystal, in the lowest form found, and is positive where that costs energy. It's static unless it has the zero-point energies, of the guest and the gas alone. At a vacancy the guest may take the empty site or lie beside it, and the removed atom joins its own pure element (face-centred cubic Al; hexagonal close-packed Ru), so those energies are lower in a crystal that is poor in that element, and the sites are not for one equilibrium. A binding energy is that gained when an interstitial guest meets a vacancy that is already there. A solubility is the guests per host atom in equilibrium with 1 bar of each named gas, for an ideal gas and guests that don't meet. Above about −2 it only says how far the guest's activity must fall for the solution to be dilute, and any compound that the guest forms with the host would cap it. Values at a temperature count the guest's own harmonic vibrations and its equivalent places, but not the host's vibrations, expansion, melting or changes of phase, which can be worth a decade or two. A relaxation volume is the defect's swelling of the crystal at a fixed shape: the rise in the cell's pressure times its volume, over the bulk modulus for an even scaling of the perfect crystal. A free crystal's can differ much where the crystal is anisotropic or its atoms shift under pressure, and a small one even in sign. The strain energy is roughly what the even swelling would release, and hasn't been taken off.", "known_errors": "We found no sound measurement for this sort of guest and host, so these values are unchecked. In tests, a still finer mesh moved solution and binding energies by up to 0.07 eV (6%) in eight cases, harder datasets at 600 eV by up to 0.04 eV (1%) in six, and a self-consistent density moved five solution energies by up to 0.03 eV (1%). Seventeen metals' vacancies were within 3% of a second program's. The fine mesh's own correction can be 0.6 eV (20 to 60%), so the other methods, which borrow it, aren't wholly independent. The cell's size wasn't tested. Relaxation volumes come from the coarse mesh, and were up to 12% off for five interstitials, and probably about 20% for copper's vacancy, though one doubtful test gave 50%.", "host": {"name": "Ru₂Al₃", "structure": "Os₂Al₃ type", "space_group": "I4/mmm (139)", "r²SCAN lattice constants, Å": [3.077, 3.077, 14.277], "r²SCAN bulk modulus, under a uniform stretch with no relaxation, GPa": 199, "supercell": "125 sites, about 13 Å or more from their images", "formation energy, eV per atom": {"r²SCAN": -0.78, "r²SCAN+rVV10": -0.76, "PBEsol": -0.67, "RPBE": -0.68}, "r²SCAN mean Bader charges, e": {"Ru": -2.85, "Al": 1.9}}, "forms": {"as an interstitial": {"solution energy, eV": {"from He gas": {"static": {"r²SCAN": 4.3, "r²SCAN+rVV10": 4.31, "PBEsol": 4.06, "RPBE": 4.3}, "with zero-point energies": {"r²SCAN": 4.4, "r²SCAN+rVV10": 4.41, "PBEsol": 4.16, "RPBE": 4.4}}}, "agreement": "r²SCAN, r²SCAN+rVV10, PBEsol and RPBE put the static solution energy from He gas from 4.06 to 4.31 eV, a spread of 6% of r²SCAN's value.", "log₁₀ of the solubility in this form": {"under He": {"100 °C": {"r²SCAN": -65.6, "r²SCAN+rVV10": -65.7, "PBEsol": -62.3, "RPBE": -65.5}, "400 °C": {"r²SCAN": -39.3, "r²SCAN+rVV10": -39.4, "PBEsol": -37.5, "RPBE": -39.3}, "800 °C": {"r²SCAN": -27.1, "r²SCAN+rVV10": -27.2, "PBEsol": -26.0, "RPBE": -27.0}}}, "r²SCAN's lowest form": {"form": "The guest lies 1.51 Å from the nearest site, which is one of Ru.", "guest's nearest atoms' distances, Å": {"Ru": [1.79, 1.79]}, "guest's Bader charge, e": -0.15, "guest's Bader volume, Å³": 3.9, "quanta of the guest's vibrations, meV": [40, 40, 119], "relaxation volume, Å³": 9.3, "strain energy of the fixed cell, eV": 0.03, "atoms around the guest (x y z from it, Å)": "Ru 0.00 0.00 1.79; Ru 0.00 0.00 -1.79; Al 1.66 1.66 0.00; Al -1.66 1.66 0.00; Al 1.66 -1.66 0.00; Al -1.66 -1.66 0.00; Ru 0.00 3.05 1.52; Ru 0.00 -3.05 -1.52; Ru 3.05 0.00 1.52; Ru -3.05 0.00 1.52; Ru 0.00 -3.05 1.52; Ru 0.00 3.05 -1.52; Ru -3.05 0.00 -1.52; Ru 3.05 0.00 -1.52"}, "other low forms": [{"static energy over that form, eV": {"r²SCAN": 0.18, "r²SCAN+rVV10": 0.18, "PBEsol": 0.16, "RPBE": 0.11}, "in r²SCAN": {"form": "The guest lies 1.14 Å from the nearest site, which is one of Al.", "guest's nearest atoms' distances, Å": {"Al": [1.63], "Ru": [2.0]}, "guest's Bader charge, e": -0.2, "guest's Bader volume, Å³": 4.5, "quanta of the guest's vibrations, meV": [47, 47, 97], "relaxation volume, Å³": 9.9, "strain energy of the fixed cell, eV": 0.04, "atoms around the guest (x y z from it, Å)": "Al 0.00 0.00 -1.63; Ru 0.00 0.00 2.00; Al -1.61 -1.61 0.49; Al 1.61 -1.61 0.49; Al -1.61 1.61 0.49; Al 1.61 1.61 0.49; Al 0.00 3.05 -1.15; Al -3.05 0.00 -1.15; Al 3.05 0.00 -1.15; Al 0.00 -3.05 -1.15; Ru -1.57 1.57 -2.45; Ru 1.57 1.57 -2.45; Ru -1.57 -1.57 -2.45; Ru 1.57 -1.57 -2.45; Ru 0.00 -3.05 1.70; Ru 0.00 3.05 1.70; Ru -3.05 0.00 1.70; Ru 3.05 0.00 1.70"}}]}, "at the Al vacancy": {"site": "Al has 2 kinds of site, and its lowest vacancy found is on the Wyckoff site 4e with or without the guest.", "lone vacancy's formation energy, eV": {"r²SCAN": 3.29, "r²SCAN+rVV10": 3.36, "PBEsol": 3.15, "RPBE": 2.9}, "solution energy, with the making of the vacancy, eV": {"from He gas": {"static": {"r²SCAN": 4.99, "r²SCAN+rVV10": 5.03, "PBEsol": 4.71, "RPBE": 4.63}, "with zero-point energies": {"r²SCAN": 5.08, "r²SCAN+rVV10": 5.12, "PBEsol": 4.8, "RPBE": 4.72}}}, "binding energy, eV": {"static": {"r²SCAN": 2.6, "r²SCAN+rVV10": 2.63, "PBEsol": 2.5, "RPBE": 2.57}, "with zero-point energies": {"r²SCAN": 2.61, "r²SCAN+rVV10": 2.65, "PBEsol": 2.52, "RPBE": 2.58}}, "agreement": "r²SCAN, r²SCAN+rVV10, PBEsol and RPBE put the static binding energy from 2.50 to 2.63 eV, a spread of 5% of r²SCAN's value.", "log₁₀ of the vacancies per host atom that would trap half of the guests": {"100 °C": {"r²SCAN": -35.9, "r²SCAN+rVV10": -36.4, "PBEsol": -34.6, "RPBE": -35.5}, "400 °C": {"r²SCAN": -20.2, "r²SCAN+rVV10": -20.4, "PBEsol": -19.5, "RPBE": -19.9}, "800 °C": {"r²SCAN": -12.8, "r²SCAN+rVV10": -13.0, "PBEsol": -12.4, "RPBE": -12.6}}, "in r²SCAN": {"form": "The guest is on a site of Al, 0.33 Å from its centre.", "guest's nearest atoms' distances, Å": {"Al": [2.46, 2.46, 2.46, 2.46, 3.07, 3.07, 3.07, 3.07, 3.07], "Ru": [2.73, 2.73, 2.73, 2.73, 2.74]}, "guest's Bader charge, e": -0.12, "guest's Bader volume, Å³": 5.3, "quanta of the guest's vibrations, meV": [53, 53, 63], "relaxation volume, Å³": -1.6, "strain energy of the fixed cell, eV": 0.0, "atoms around the guest (x y z from it, Å)": "Al -1.50 1.50 -1.25; Al 1.50 1.50 -1.25; Al -1.50 -1.50 -1.25; Al 1.50 -1.50 -1.25; Ru 1.55 -1.55 1.64; Ru -1.55 -1.55 1.64; Ru 1.55 1.55 1.64; Ru -1.55 1.55 1.64; Ru 0.00 0.00 -2.74; Al 0.00 0.00 3.07; Al 3.05 0.00 0.36; Al -3.05 0.00 0.36; Al 0.00 -3.05 0.36; Al 0.00 3.05 0.36"}}, "at the Ru vacancy": {"lone vacancy's formation energy, eV": {"r²SCAN": 2.67, "r²SCAN+rVV10": 2.72, "PBEsol": 2.42, "RPBE": 2.34}, "solution energy, with the making of the vacancy, eV": {"from He gas": {"static": {"r²SCAN": 4.22, "r²SCAN+rVV10": 4.25, "PBEsol": 3.83, "RPBE": 3.91}, "with zero-point energies": {"r²SCAN": 4.3, "r²SCAN+rVV10": 4.33, "PBEsol": 3.91, "RPBE": 4.0}}}, "binding energy, eV": {"static": {"r²SCAN": 2.75, "r²SCAN+rVV10": 2.79, "PBEsol": 2.66, "RPBE": 2.72}, "with zero-point energies": {"r²SCAN": 2.76, "r²SCAN+rVV10": 2.8, "PBEsol": 2.67, "RPBE": 2.74}}, "agreement": "r²SCAN, r²SCAN+rVV10, PBEsol and RPBE put the static binding energy from 2.66 to 2.79 eV, a spread of 5% of r²SCAN's value.", "log₁₀ of the vacancies per host atom that would trap half of the guests": {"100 °C": {"r²SCAN": -38.0, "r²SCAN+rVV10": -38.5, "PBEsol": -36.7, "RPBE": -37.6}, "400 °C": {"r²SCAN": -21.3, "r²SCAN+rVV10": -21.6, "PBEsol": -20.6, "RPBE": -21.1}, "800 °C": {"r²SCAN": -13.5, "r²SCAN+rVV10": -13.7, "PBEsol": -13.1, "RPBE": -13.3}}, "in r²SCAN": {"form": "The guest is on a site of Ru, 0.32 Å from its centre.", "guest's nearest atoms' distances, Å": {"Al": [2.6, 2.6, 2.6, 2.6, 2.64, 2.64, 2.64, 2.64, 3.32], "Ru": [2.73, 3.09, 3.09, 3.09, 3.09]}, "guest's Bader charge, e": -0.13, "guest's Bader volume, Å³": 5.6, "quanta of the guest's vibrations, meV": [48, 61, 61], "relaxation volume, Å³": 2.4, "strain energy of the fixed cell, eV": 0.0, "atoms around the guest (x y z from it, Å)": "Al 1.62 -1.62 -1.24; Al -1.62 -1.62 -1.24; Al 1.62 1.62 -1.24; Al -1.62 1.62 -1.24; Al 1.51 -1.51 1.54; Al -1.51 -1.51 1.54; Al 1.51 1.51 1.54; Al -1.51 1.51 1.54; Ru 0.00 0.00 -2.73; Ru 3.07 0.00 0.30; Ru -3.07 0.00 0.30; Ru 0.00 -3.07 0.30; Ru 0.00 3.07 0.30; Al 0.00 0.00 3.32"}}}, "run_times": ["a perfect crystal, relaxed in r²SCAN in VASP, 4 runs (1 to 5 atoms): 50 to 1,360 s each on 32 vCPUs (AMD EPYC).", "a perfect crystal, relaxed in PBEsol in VASP, 3 runs (1 to 5 atoms): 27 to 375 s each on 32 vCPUs (AMD EPYC).", "a perfect crystal, relaxed in RPBE in VASP, 3 runs (1 to 5 atoms): 27 to 685 s each on 32 vCPUs (AMD EPYC).", "a perfect crystal, relaxed in r²SCAN+rVV10 in VASP, 3 runs (1 to 5 atoms): 52 to 811 s each on 32 vCPUs (AMD EPYC, Intel Xeon).", "a reference gas, relaxed in r²SCAN in VASP, with its vibrations (1 atoms): 48 s on 16 vCPUs (AMD EPYC).", "a reference gas, relaxed in PBEsol in VASP, with its vibrations (1 atoms): 33 s on 16 vCPUs (AMD EPYC).", "a reference gas, relaxed in RPBE in VASP, with its vibrations (1 atoms): 43 s on 16 vCPUs (AMD EPYC).", "a reference gas, relaxed in r²SCAN+rVV10 in VASP, with its vibrations (1 atoms): 65 s on 16 vCPUs (AMD EPYC).", "single points in r²SCAN and r²SCAN+rVV10 in VASP, with Bader charges by critic2, and r²SCAN's levels on the fine mesh, 10 runs (124 to 126 atoms): 1,997 to 5,347 s each on 32 vCPUs (AMD EPYC, Intel Xeon).", "a PBEsol single point in VASP, on the coarse mesh, 10 runs (124 to 126 atoms): 639 to 1,168 s each on 16 vCPUs (AMD EPYC).", "a RPBE single point in VASP, on the coarse mesh, 10 runs (124 to 126 atoms): 545 to 1,156 s each on 16 vCPUs (AMD EPYC, Intel Xeon).", "a search for forms and paths with the learned potential PET-MAD-S 1.6, which only proposes structures (126 atoms): 1,142 s on 8 vCPUs (AMD EPYC).", "a search for forms and paths with the learned potential PET-OMAD-S 1.0, which only proposes structures (126 atoms): 1,069 s on 8 vCPUs (AMD EPYC).", "the choice of the next runs, with any further paths from the learned potential PET-MAD-S 1.6, 8 runs: 2 to 260 s each on 4 vCPUs (AMD EPYC, Intel Xeon).", "a r²SCAN single point in VASP, to screen a proposed structure, 43 runs (124 to 126 atoms): 431 to 1,940 s each on 16 vCPUs (AMD EPYC, Intel Xeon).", "a r²SCAN relaxation in VASP, with the guest's force constants, 6 runs (125 to 126 atoms): 1,285 to 2,681 s each on 32 vCPUs (AMD EPYC, Intel Xeon).", "a r²SCAN search for a saddle in VASP, with the guest's force constants and a descent to its ends, 6 runs (126 atoms): 1,452 to 5,150 s each on 32 vCPUs (AMD EPYC, Intel Xeon).", "PBEsol single points in VASP, with and without spin, 4 runs (125 to 126 atoms): 1,253 to 1,850 s each on 16 vCPUs (AMD EPYC).", "a search for single sites' forms with the learned potential PET-MAD-S 1.6, which only proposes structures, 2 runs (124 atoms): 373 to 546 s each on 4 vCPUs (AMD EPYC).", "a search for single sites' forms with the learned potential PET-OMat-S 1.0, which only proposes structures, 2 runs (124 atoms): 271 to 340 s each on 4 vCPUs (AMD EPYC).", "a r²SCAN relaxation in VASP, 3 runs (124 atoms): 877 to 1,024 s each on 32 vCPUs (AMD EPYC).", "a search for the guest's forms at a vacancy with the learned potential PET-MAD-S 1.6, which only proposes structures, 4 runs (125 atoms): 248 to 323 s each on 8 vCPUs (AMD EPYC).", "a search for the guest's forms at a vacancy with the learned potential PET-OMAD-S 1.0, which only proposes structures, 2 runs (125 atoms): 105 to 159 s each on 8 vCPUs (AMD EPYC)."]}